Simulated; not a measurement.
{"material": "Fm-3m CsH(110) on P-31m Li₂ZrF₆(10-10)", "family": "junctions of semiconductors and insulators", "design": {"substrate": "Li2ZrF6", "film": "CsH", "fit": 1}, "method": "One abrupt interface between two stoichiometric slabs in vacuum, at 0 K, with the film strained to the substrate. Indices are on the axes of each space group's standard setting. Each crystal was relaxed beforehand in r²SCAN+rVV10 in VASP. The learned potential PET-MAD ranked its faces and endings, and with D3 chose the arrangement, and but for magnetic metals and some other magnets set the film's thinning and inner displacements and each slab's far face, which DFT holds as they are. r²SCAN+rVV10 in our DFT code (PAW, 480 eV, dipole correction) relaxed up to 6 Å on each side of the interface, and the same atoms of each slab alone, for up to three pairs of endings. The values are those of the pair with the highest work of separation less the cost of its two cuts, which is the potential's less what the bare slabs gain in DFT. Band edges are those of the unstrained bulk crystals in HSE06, plus any spin–orbit shift from r²SCAN in VASP, lined up by the atoms' potentials in each slab's middle, and followed to the interface along any field there.", "check_against_measurements": {"summary": "The valence offsets were compared with published measurements on 103 pairs, whatever face was measured, and the conduction offsets on 40, many of them derived from measured gaps. They were 0.91 and 0.93 eV off (root mean square). Half of the valence offsets were within 0.38 eV, but 19 missed by over 1 eV, and the worst by 3.9 eV. Sorted afterwards, those with a face that is said to be made neutral by a partly filled plane, or with a warning of a field, did no better than predicting no change, and those with a gap of over 6 eV were about 1.2 eV off. The work and the dipole are unchecked. About a fifth of the library was added after this comparison: most of its magnets, ordered alloys and semimetals, every crystal of over 24 atoms, and those with Pr, Nd or a noble gas.", "properties": {"valence offset": {"bar": "missed, with a mean error in a change of 0.92 eV, against a bar of 0.35 and 1.76 for predicting no change", "least_change_taken_as_resolved": "0.95 eV"}, "conduction offset": {"bar": "missed, with a mean error in a change of 0.70 eV, against a bar of 0.35 and 1.42 for predicting no change", "least_change_taken_as_resolved": "0.95 eV"}}}, "known_limit": "Our DFT code often warns that a k-mesh, which is shifted off Γ, lacks the crystal's symmetry. For 107 bulk crystals with that warning, the HSE06 gaps were within 0.1 eV of VASP's. Its effect on the slabs is untested.", "warnings": ["Nothing tests how far the two crystals would react in time, or whether this interface could be grown. Other faces, endings or oxygen contents can give very different values."], "caution": "Some of these results are doubtful; see the notes after them.", "substrate": {"formula": "Li2ZrF6", "space_group": "P-31m", "lattice_lengths_A": [4.905, 4.905, 4.611], "face": "(10-10)", "cells_in_the_ending": 1, "outer_planes_before_relaxing": "LiF₂, ZrF₂ at 1.4 Å, LiF₂ at 2.8 Å", "on_the_relaxed_bare_face": "each element's outermost atom lies at a depth of 0.0 Å for F, 0.2 Å for Li and 1.4 Å for Zr", "hse06_gap_eV": 8.98, "r2scan_rvv10_gap_without_spin_orbit_coupling_eV": 7.45, "spin_orbit_coupling_included": true, "bare_ionisation_energy_eV": 10.41, "bare_electron_affinity_eV": 1.42}, "film": {"formula": "CsH", "space_group": "Fm-3m", "lattice_lengths_A": [6.315, 6.315, 6.315], "face": "(110)", "cells_in_the_ending": 1, "outer_planes_before_relaxing": "CsH, CsH at 2.2 Å", "on_the_relaxed_bare_face": "each element's outermost atom lies at a depth of 0.0 Å for Cs and 0.1 Å for H", "note": "The lattice lengths are the unstrained crystal's, and the bare levels the strained film's.", "hse06_gap_eV": 3.22, "r2scan_rvv10_gap_without_spin_orbit_coupling_eV": 2.56, "spin_orbit_coupling_included": true, "bare_ionisation_energy_eV": 3.81, "bare_electron_affinity_eV": 0.59}, "fit": "3 cells of CsH(110) on 4 of Li₂ZrF₆(10-10), with [1-10] along [0001], in 90.5 Å² and 234 atoms; the film is strained by +3.6% and +3.3% in the plane and −1.8% along its normal", "values": {"valence_offset_eV": 5.74, "conduction_offset_eV": -0.03, "work_of_separation_J_per_m2": 0.38, "shortest_distance_across_A": 1.86, "interface_dipole_eV": -0.86, "alignment": "between types I and II, as the two conduction edges are nearly level"}, "standard_errors": {}, "definitions": {"valence_offset_eV": "The film's valence edge less the substrate's.", "conduction_offset_eV": "The film's conduction edge less the substrate's.", "work_of_separation_J_per_m2": "The energy to part the interface into two relaxed slabs, with the film still strained.", "shortest_distance_across_A": "The shortest distance between an atom of the substrate and one of the film.", "interface_dipole_eV": "How far joining raises the film's levels against the substrate's, from where a common vacuum level puts them."}, "search": ["the learned potential PET-MAD, with D3's dispersion, relaxed 32 placings, and has a work of separation of 0.57 J/m² for this one", "Li₂ZrF₆ ends, before relaxing and in one cell of its face, in LiF₂, ZrF₂ at 1.4 Å, LiF₂ at 2.8 Å", "CsH ends, before relaxing and in one cell of its face, in CsH, CsH at 2.2 Å"], "other_endings": [], "bonding": "shortest distance across 1.86 Å (H–Li, the film's atom first); contacts within 1.17 times their covalent radii and 0.7 Å of both atoms' shortest: H–Li 1.1 per nm² at 1.86 Å, Cs–F 7.7 per nm² at 2.87–3.46 Å, Cs–Li 1.1 per nm² at 3.11 Å", "structure": {"cell_A": [[4.611, 0.0, 0.0], [0.0, 19.621, 0.0], [0.0, 0.0, 53.76]], "symbols": "F F Li Zr F F Li F F F F Li Zr F F Li F F F F Li Zr F F Li F F F F Li Zr F F Li F F F F Li Zr F F Li F F F F Li Zr F F Li F F F F Li Zr F F Li F F F F Li Zr F F Li F F F F Li Zr F F Li F F F F Li Zr F F Li F F F F Li Zr F F Li F F F F Li Zr F F Li F F F F Li Zr F F Li F F F F Li Zr F F Li F F F F Li Zr F F Li F F F F Li Zr F F Li F F F F Li Zr F F Li F F F F Li Zr F F Li F F F F Li Zr F F Li F F F F Li Zr F F Li F F Cs H Cs H Cs H Cs H Cs H Cs H Cs H Cs H Cs H Cs H Cs H Cs H Cs H Cs H Cs H Cs H Cs H Cs H Cs H Cs H Cs H Cs H Cs H Cs H Cs H Cs H Cs H", "substrate_atoms": 180, "positions_from_the_learned_potential_A": [[1.22, 0.96, 7.19], [3.38, 3.94, 7.19], [4.61, 2.46, 7.36], [2.3, 4.91, 8.59], [3.54, 1.6, 8.62], [1.07, 3.3, 8.62], [4.61, 2.46, 10.08], [3.48, 4.09, 10.03], [1.12, 0.81, 10.03], [1.12, 3.27, 11.47], [3.49, 1.64, 11.47], [4.61, 4.91, 11.47], [2.31, 2.45, 12.9], [3.5, 4.09, 12.9], [1.11, 0.82, 12.9], [0.0, 0.0, 14.32], [3.5, 1.63, 14.32], [1.11, 3.27, 14.32], [1.11, 0.82, 15.73], [3.5, 4.09, 15.73], [0.0, 2.45, 15.73], [2.31, 4.91, 17.15], [3.5, 1.64, 17.15], [1.11, 3.27, 17.15], [0.0, 2.45, 18.56], [3.5, 4.09, 18.56], [1.11, 0.82, 18.56], [1.11, 3.27, 19.98], [3.5, 1.63, 19.98], [0.0, 4.91, 19.98], [2.31, 2.45, 21.4], [3.5, 4.09, 21.4], [1.11, 0.82, 21.4], [0.0, 0.04, 22.75], [3.49, 1.65, 22.86], [1.14, 3.27, 22.85], [1.14, 0.84, 24.25], [3.53, 4.07, 24.33], [0.04, 2.5, 24.27], [2.36, 19.6, 25.58], [3.62, 1.52, 25.76], [1.11, 3.26, 25.84], [0.02, 2.23, 27.22], [3.38, 3.91, 27.21], [1.32, 0.74, 27.11], [1.22, 5.87, 7.19], [3.38, 8.84, 7.19], [4.61, 7.36, 7.36], [2.3, 9.81, 8.59], [3.54, 6.51, 8.62], [1.07, 8.21, 8.62], [4.61, 7.36, 10.08], [3.48, 9.0, 10.03], [1.12, 5.71, 10.03], [1.12, 8.17, 11.47], [3.49, 6.54, 11.47], [4.61, 9.81, 11.47], [2.31, 7.36, 12.9], [3.5, 8.99, 12.9], [1.11, 5.72, 12.9], [0.0, 4.91, 14.32], [3.5, 6.54, 14.32], [1.11, 8.18, 14.32], [1.11, 5.72, 15.73], [3.5, 8.99, 15.73], [0.0, 7.36, 15.73], [2.31, 9.81, 17.15], [3.5, 6.54, 17.15], [1.11, 8.17, 17.15], [0.0, 7.36, 18.56], [3.5, 8.99, 18.56], [1.11, 5.72, 18.56], [1.11, 8.18, 19.98], [3.5, 6.54, 19.98], [0.0, 9.81, 19.98], [2.31, 7.36, 21.4], [3.5, 8.99, 21.4], [1.11, 5.72, 21.4], [0.0, 4.92, 22.81], [3.48, 6.55, 22.86], [1.13, 8.16, 22.86], [1.14, 5.7, 24.36], [3.51, 9.01, 24.34], [0.02, 7.36, 24.31], [2.34, 4.88, 25.75], [3.58, 6.48, 25.85], [1.08, 8.26, 25.83], [0.01, 7.42, 27.25], [3.35, 9.01, 27.23], [1.29, 5.78, 27.21], [1.22, 10.78, 7.19], [3.38, 13.75, 7.19], [4.61, 12.27, 7.36], [2.3, 14.72, 8.59], [3.54, 11.41, 8.62], [1.07, 13.12, 8.62], [4.61, 12.27, 10.08], [3.48, 13.9, 10.03], [1.12, 10.62, 10.03], [1.12, 13.08, 11.47], [3.49, 11.45, 11.47], [4.61, 14.72, 11.47], [2.31, 12.26, 12.9], [3.5, 13.9, 12.9], [1.11, 10.63, 12.9], [0.0, 9.81, 14.32], [3.5, 11.44, 14.32], [1.11, 13.08, 14.32], [1.11, 10.63, 15.73], [3.5, 13.9, 15.73], [0.0, 12.26, 15.73], [2.31, 14.72, 17.15], [3.5, 11.45, 17.15], [1.11, 13.08, 17.15], [0.0, 12.26, 18.56], [3.5, 13.9, 18.56], [1.11, 10.63, 18.56], [1.11, 13.08, 19.98], [3.5, 11.44, 19.98], [0.0, 14.72, 19.98], [2.31, 12.26, 21.4], [3.5, 13.9, 21.4], [1.11, 10.63, 21.4], [0.0, 9.79, 22.81], [3.47, 11.44, 22.85], [1.12, 13.07, 22.84], [1.11, 10.64, 24.3], [3.44, 13.88, 24.25], [4.58, 12.22, 24.25], [2.31, 9.86, 25.73], [3.52, 11.49, 25.8], [1.0, 13.17, 25.69], [0.04, 12.52, 27.17], [3.3, 14.02, 27.12], [1.24, 10.84, 27.13], [1.22, 15.68, 7.19], [3.38, 18.65, 7.19], [4.61, 17.17, 7.36], [2.3, 0.0, 8.59], [3.54, 16.32, 8.62], [1.07, 18.02, 8.62], [4.61, 17.17, 10.08], [3.48, 18.81, 10.03], [1.12, 15.52, 10.03], [1.12, 17.98, 11.47], [3.49, 16.35, 11.47], [4.61, 19.62, 11.47], [2.31, 17.17, 12.9], [3.5, 18.8, 12.9], [1.11, 15.53, 12.9], [0.0, 14.72, 14.32], [3.5, 16.35, 14.32], [1.11, 17.99, 14.32], [1.11, 15.53, 15.73], [3.5, 18.8, 15.73], [0.0, 17.17, 15.73], [2.31, 19.62, 17.15], [3.5, 16.35, 17.15], [1.11, 17.98, 17.15], [0.0, 17.17, 18.56], [3.5, 18.8, 18.56], [1.11, 15.53, 18.56], [1.11, 17.99, 19.98], [3.5, 16.35, 19.98], [0.0, 19.62, 19.98], [2.31, 17.17, 21.4], [3.5, 18.8, 21.4], [1.11, 15.53, 21.4], [4.6, 14.68, 22.76], [3.48, 16.32, 22.8], [1.14, 18.02, 22.82], [1.03, 15.56, 24.21], [3.54, 18.79, 24.18], [4.6, 17.18, 24.06], [2.23, 14.73, 25.59], [3.43, 16.35, 25.48], [1.08, 18.03, 25.59], [4.56, 17.07, 26.62], [3.35, 18.52, 27.03], [1.19, 15.76, 27.06], [0.19, 4.65, 46.57], [0.19, 1.38, 46.39], [2.5, 1.39, 44.41], [2.49, 4.65, 44.55], [0.19, 4.65, 42.18], [0.19, 1.38, 42.18], [2.5, 1.38, 39.99], [2.5, 4.65, 39.99], [0.19, 4.65, 37.8], [0.19, 1.38, 37.8], [2.5, 1.38, 35.61], [2.5, 4.65, 35.61], [0.19, 4.58, 33.59], [0.17, 1.31, 33.42], [2.48, 1.59, 31.11], [2.51, 4.53, 31.64], [0.21, 4.66, 29.59], [0.01, 1.8, 29.14], [0.19, 17.73, 46.57], [0.19, 14.46, 46.39], [2.5, 14.47, 44.41], [2.49, 17.73, 44.55], [0.19, 17.73, 42.18], [0.19, 14.46, 42.18], [2.5, 14.46, 39.99], [2.5, 17.73, 39.99], [0.19, 17.73, 37.8], [0.19, 14.46, 37.8], [2.5, 14.46, 35.61], [2.5, 17.73, 35.61], [0.3, 17.53, 33.29], [0.17, 14.47, 33.55], [2.61, 14.31, 30.0], [2.82, 17.87, 31.08], [0.64, 18.49, 29.21], [0.31, 12.96, 28.97], [0.19, 11.19, 46.57], [0.19, 7.92, 46.39], [2.5, 7.93, 44.41], [2.49, 11.19, 44.55], [0.19, 11.19, 42.18], [0.19, 7.92, 42.18], [2.5, 7.92, 39.99], [2.5, 11.19, 39.99], [0.19, 11.19, 37.8], [0.19, 7.92, 37.8], [2.5, 7.92, 35.61], [2.5, 11.19, 35.61], [0.14, 11.36, 33.41], [0.15, 7.71, 33.46], [2.39, 7.59, 31.14], [2.39, 10.61, 31.61], [0.02, 10.26, 29.63], [0.07, 7.43, 29.14]], "relaxed_positions_A": [[1.22, 0.96, 7.19], [3.38, 3.94, 7.19], [4.61, 2.46, 7.36], [2.3, 4.91, 8.59], [3.54, 1.6, 8.62], [1.07, 3.3, 8.62], [4.61, 2.46, 10.08], [3.48, 4.09, 10.03], [1.12, 0.81, 10.03], [1.12, 3.27, 11.47], [3.49, 1.64, 11.47], [4.61, 4.91, 11.47], [2.31, 2.45, 12.9], [3.5, 4.09, 12.9], [1.11, 0.82, 12.9], [0.0, 0.0, 14.32], [3.5, 1.63, 14.32], [1.11, 3.27, 14.32], [1.11, 0.82, 15.73], [3.5, 4.09, 15.73], [0.0, 2.45, 15.73], [2.31, 4.91, 17.15], [3.5, 1.64, 17.15], [1.11, 3.27, 17.15], [0.0, 2.45, 18.56], [3.5, 4.09, 18.56], [1.11, 0.82, 18.56], [1.11, 3.27, 19.98], [3.5, 1.63, 19.98], [0.0, 4.91, 19.98], [2.31, 2.45, 21.4], [3.5, 4.09, 21.4], [1.11, 0.82, 21.4], [0.01, 0.03, 22.78], [3.49, 1.65, 22.83], [1.13, 3.26, 22.83], [1.14, 0.84, 24.22], [3.51, 4.07, 24.28], [0.04, 2.49, 24.29], [2.34, 19.6, 25.58], [3.58, 1.54, 25.72], [1.1, 3.26, 25.79], [-0.06, 2.23, 27.23], [3.38, 3.95, 27.17], [1.26, 0.77, 27.05], [1.22, 5.87, 7.19], [3.38, 8.84, 7.19], [4.61, 7.36, 7.36], [2.3, 9.81, 8.59], [3.54, 6.51, 8.62], [1.07, 8.21, 8.62], [4.61, 7.36, 10.08], [3.48, 9.0, 10.03], [1.12, 5.71, 10.03], [1.12, 8.17, 11.47], [3.49, 6.54, 11.47], [4.61, 9.81, 11.47], [2.31, 7.36, 12.9], [3.5, 8.99, 12.9], [1.11, 5.72, 12.9], [0.0, 4.91, 14.32], [3.5, 6.54, 14.32], [1.11, 8.18, 14.32], [1.11, 5.72, 15.73], [3.5, 8.99, 15.73], [0.0, 7.36, 15.73], [2.31, 9.81, 17.15], [3.5, 6.54, 17.15], [1.11, 8.17, 17.15], [0.0, 7.36, 18.56], [3.5, 8.99, 18.56], [1.11, 5.72, 18.56], [1.11, 8.18, 19.98], [3.5, 6.54, 19.98], [0.0, 9.81, 19.98], [2.31, 7.36, 21.4], [3.5, 8.99, 21.4], [1.11, 5.72, 21.4], [0.01, 4.92, 22.84], [3.49, 6.55, 22.83], [1.12, 8.16, 22.83], [1.13, 5.7, 24.3], [3.49, 9.01, 24.3], [0.01, 7.37, 24.33], [2.33, 4.88, 25.72], [3.55, 6.5, 25.79], [1.07, 8.24, 25.78], [-0.0, 7.41, 27.25], [3.37, 9.0, 27.17], [1.23, 5.78, 27.12], [1.22, 10.78, 7.19], [3.38, 13.75, 7.19], [4.61, 12.27, 7.36], [2.3, 14.72, 8.59], [3.54, 11.41, 8.62], [1.07, 13.12, 8.62], [4.61, 12.27, 10.08], [3.48, 13.9, 10.03], [1.12, 10.62, 10.03], [1.12, 13.08, 11.47], [3.49, 11.45, 11.47], [4.61, 14.72, 11.47], [2.31, 12.26, 12.9], [3.5, 13.9, 12.9], [1.11, 10.63, 12.9], [0.0, 9.81, 14.32], [3.5, 11.44, 14.32], [1.11, 13.08, 14.32], [1.11, 10.63, 15.73], [3.5, 13.9, 15.73], [0.0, 12.26, 15.73], [2.31, 14.72, 17.15], [3.5, 11.45, 17.15], [1.11, 13.08, 17.15], [0.0, 12.26, 18.56], [3.5, 13.9, 18.56], [1.11, 10.63, 18.56], [1.11, 13.08, 19.98], [3.5, 11.44, 19.98], [0.0, 14.72, 19.98], [2.31, 12.26, 21.4], [3.5, 13.9, 21.4], [1.11, 10.63, 21.4], [0.0, 9.8, 22.84], [3.48, 11.45, 22.82], [1.11, 13.07, 22.82], [1.1, 10.64, 24.26], [3.43, 13.89, 24.24], [4.56, 12.24, 24.28], [2.3, 9.86, 25.71], [3.49, 11.49, 25.75], [0.99, 13.16, 25.68], [0.05, 12.54, 27.21], [3.32, 14.0, 27.11], [1.19, 10.8, 27.08], [1.22, 15.68, 7.19], [3.38, 18.65, 7.19], [4.61, 17.17, 7.36], [2.3, 0.0, 8.59], [3.54, 16.32, 8.62], [1.07, 18.02, 8.62], [4.61, 17.17, 10.08], [3.48, 18.81, 10.03], [1.12, 15.52, 10.03], [1.12, 17.98, 11.47], [3.49, 16.35, 11.47], [4.61, 19.62, 11.47], [2.31, 17.17, 12.9], [3.5, 18.8, 12.9], [1.11, 15.53, 12.9], [0.0, 14.72, 14.32], [3.5, 16.35, 14.32], [1.11, 17.99, 14.32], [1.11, 15.53, 15.73], [3.5, 18.8, 15.73], [0.0, 17.17, 15.73], [2.31, 19.62, 17.15], [3.5, 16.35, 17.15], [1.11, 17.98, 17.15], [0.0, 17.17, 18.56], [3.5, 18.8, 18.56], [1.11, 15.53, 18.56], [1.11, 17.99, 19.98], [3.5, 16.35, 19.98], [0.0, 19.62, 19.98], [2.31, 17.17, 21.4], [3.5, 18.8, 21.4], [1.11, 15.53, 21.4], [4.59, 14.68, 22.81], [3.49, 16.33, 22.78], [1.13, 18.01, 22.8], [1.06, 15.55, 24.19], [3.52, 18.79, 24.16], [4.6, 17.16, 24.09], [2.23, 14.73, 25.64], [3.44, 16.35, 25.48], [1.05, 18.03, 25.57], [4.53, 17.09, 26.66], [3.33, 18.54, 27.04], [1.19, 15.79, 27.04], [0.26, 4.56, 46.62], [0.26, 1.29, 46.44], [2.57, 1.3, 44.46], [2.57, 4.56, 44.6], [0.27, 4.56, 42.23], [0.27, 1.29, 42.23], [2.57, 1.29, 40.04], [2.57, 4.56, 40.04], [0.27, 4.56, 37.85], [0.27, 1.29, 37.85], [2.57, 1.29, 35.65], [2.57, 4.56, 35.65], [0.28, 4.59, 33.67], [0.24, 1.33, 33.47], [2.57, 1.56, 31.43], [2.65, 4.57, 31.63], [0.42, 4.6, 29.62], [-0.18, 1.78, 29.13], [0.26, 17.64, 46.62], [0.26, 14.37, 46.44], [2.57, 14.38, 44.46], [2.57, 17.64, 44.6], [0.27, 17.64, 42.23], [0.27, 14.37, 42.23], [2.57, 14.37, 40.04], [2.57, 17.64, 40.04], [0.27, 17.64, 37.85], [0.27, 14.37, 37.85], [2.57, 14.37, 35.65], [2.57, 17.64, 35.65], [0.35, 17.51, 33.41], [0.26, 14.38, 33.33], [2.69, 14.04, 30.49], [2.9, 17.95, 31.16], [0.7, 18.56, 29.29], [0.42, 12.97, 28.98], [0.26, 11.1, 46.62], [0.26, 7.83, 46.44], [2.57, 7.84, 44.46], [2.57, 11.1, 44.6], [0.27, 11.1, 42.23], [0.27, 7.83, 42.23], [2.57, 7.83, 40.04], [2.57, 11.1, 40.04], [0.27, 11.1, 37.85], [0.27, 7.83, 37.85], [2.57, 7.83, 35.65], [2.57, 11.1, 35.65], [0.22, 11.21, 33.53], [0.2, 7.76, 33.46], [2.47, 7.61, 31.33], [2.47, 10.8, 31.53], [0.11, 10.24, 29.68], [0.07, 7.39, 29.18]], "largest_force_eV_per_A": 0.063}, "notes_on_the_results": {"warnings": ["The joined cell has rearranged, moving an atom of H in CsH by 1.4 Å, and another search could end elsewhere."]}, "run_times": ["structure search with the learned potential PET-MAD and D3 (234 atoms): 539 s on 16 vCPUs (AMD EPYC).", "r²SCAN+rVV10 potentials and edges of a bulk crystal in our DFT code, 2 runs (2 to 9 atoms): 3 to 6 s each on 16 vCPUs (AMD EPYC).", "HSE06 band edges of a bulk crystal in our DFT code, 2 runs (2 to 9 atoms): 4 to 6 s each on 16 vCPUs (AMD EPYC).", "r²SCAN+rVV10 relaxation of a slab in our DFT code, 3 runs (54 to 234 atoms): 132 to 1,741 s each on 16 vCPUs (Intel Xeon).", "r²SCAN+rVV10 single point of a slab in our DFT code, 3 runs (54 to 234 atoms): 46 to 460 s each on 16 vCPUs (Intel Xeon)."]}